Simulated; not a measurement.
{"property": "ideal tensile strength", "host": "W", "host_structure": "bcc", "load": "tension along [1 0 0]", "guest": "As on 1 of 16 W sites", "cell": "W15As", "series": ["The ideal strength of bcc W in tension along [1 0 0], with a guest on 1 of 16 W sites", "The ideal strength of bcc W in tension along [1 0 0], by its share of As on W sites"], "definition": "The crystal is stretched along [1 0 0], which is z, with its atoms and the other five stresses relaxed. The x axis is along [0 1 0]. The guests form an ordered, neutral superlattice, whether or not so much would dissolve. Its planes of guests can set the peak, so a random solution's strength may be quite different. The ideal strength is the first peak of the true stress against the engineering strain, along a path that keeps the cell's periodicity and the symmetry that the load leaves. It is an upper bound for a crystal with no defects, and real ones usually fail far below it.", "method": "r²SCAN, PBEsol and RPBE each relaxed the crystal and followed its own path, in VASP 6.6.1 (a patched build), in a cell of 16 atoms with 432 k-points and Methfessel–Paxton smearing of 0.2 eV. All values are from plane waves to 600 eV and the PAW datasets W_sv_GW and As_d. Stresses were corrected for the basis's Pulay stress. An optimiser of ours relaxed whatever the load's symmetry leaves free, until what was left should change the stress by about 1% or 0.02 GPa, though a point, even the peak, can be some 6% high where the crystal is about to give way. The highest point was then nudged, within that symmetry, and relaxed again more tightly. A fall of under 2% or 0.12 GPa isn't counted as a peak. The peak is the highest calculated point, so its strain can be off by half a step, and its stress can be about 2% low. The runs had no spin, and at the highest stress a start from parallel moments found no lower state. With no load, the cell was also relaxed from a shake, which found nothing over 0.015 eV lower. The pure host's path, on its own usual k-mesh, was tested near its highest stress, and further back if it was unstable there. The test took the phonons by finite displacements (Phonopy), at the 32 wavevectors of a supercell of 32 atoms with 216 k-points, and long waves in every direction from the elastic constants under that stress. It misses instabilities at other wavevectors, and any that has healed by that strain. Wavevectors are in the conventional cell's reciprocal vectors. There is no spin–orbit coupling, zero-point motion or temperature.", "known_errors": "Values of this sort haven't been checked against measurements. In a sample of cases, a finer k-mesh with less smearing moved most peaks by under 1%, but several metals' by up to 7%. Where a curve pauses, the mesh can also decide whether that pause counts as the first peak, and so change the value severalfold. Single points in a second code, our DFT code, on the same structures gave most peak stresses within 2%, and all over 1 GPa within 6%. A metal's first slope is less certain than its peak. In tests of a metal with a guest, the finer mesh moved changes from the pure host of under 20% by up to 2 percentage points, so a smaller change means little.", "peak_stress_GPa": {"r2SCAN": 25.6, "PBEsol": 23.7, "RPBE": 21.7}, "agreement": "The methods span 3.9 GPa, or 16% of their mean size.", "strain_at_the_peak_percent": {"r2SCAN": 14.2, "PBEsol": 12.5, "RPBE": 13.6}, "how_the_path_ends": {"r2SCAN, PBEsol and RPBE": "The stress passes through a smooth peak."}, "earlier_instability": "Whether a distortion that the path forbids sets in earlier wasn't tested. In r²SCAN, in the pure host, no tested phonon or long wave is clearly unstable at a strain of 12.5%, where the stress is 96% of its highest.", "pure_host_peak_stress_on_the_same_k_points_GPa": {"r2SCAN": 32.3, "PBEsol": 29.8, "RPBE": 27.4}, "change_from_the_pure_host_percent": {"r2SCAN": -20.9, "PBEsol": -20.7, "RPBE": -20.9}, "agreement_on_the_change": "The methods agree on the sign. They span 0.2 percentage points, or 1% of their mean size.", "unstrained_crystal": {"space_group": "Pm-3m (221)", "conventional_cell_to_which_the_indices_refer_as_a_mean_over_the_supercell": {"r2SCAN": {"a_ang": 3.16}, "PBEsol": {"a_ang": 3.148}, "RPBE": {"a_ang": 3.191}}, "volume_that_the_guest_adds_good_to_about_1_r2SCAN_ang3": -1.6, "structure_r2SCAN": {"cell_ang": [[0.0, 6.321, 0.0], [6.321, 0.0, 0.0], [0.0, 0.0, -6.321]], "atoms_ang": ["W 1.585 4.736 -4.736", "W 4.736 1.585 -4.736", "W 0.000 0.000 -3.160", "W 1.585 1.585 -1.585", "W 3.160 0.000 0.000", "W 0.000 3.160 0.000", "W 1.585 1.585 -4.736", "W 3.160 3.160 -3.160", "W 4.736 1.585 -1.585", "W 1.585 4.736 -1.585", "W 3.160 3.160 0.000", "W 4.736 4.736 -4.736", "W 0.000 3.160 -3.160", "W 3.160 0.000 -3.160", "W 4.736 4.736 -1.585", "As 0.000 0.000 0.000"]}}, "path_r2SCAN": {"columns": ["strain_percent", "stress_GPa", "energy_meV_per_atom", "volume_change_percent", "strain_along_x_percent", "strain_along_y_percent", "the_W–W_bond_that_stretches_most_ang"], "rows": ["0.0 | 0.02 | 0.0 | 0.0 | 0.0 | 0.0 | 3.169", "1.0 | 3.46 | 1.7 | 0.4 | -0.3 | -0.3 | 3.203", "2.5 | 8.17 | 10.3 | 0.9 | -0.8 | -0.8 | 3.253", "5.0 | 14.7 | 38.2 | 1.8 | -1.5 | -1.5 | 3.338", "7.5 | 19.6 | 79.0 | 2.6 | -2.3 | -2.3 | 3.424", "10.0 | 23.1 | 129.1 | 3.3 | -3.1 | -3.1 | 3.512", "12.5 | 25.1 | 184.5 | 3.9 | -3.9 | -3.9 | 3.597", "14.2 | 25.6 | 223.2 | 4.1 | -4.5 | -4.5 | 3.642", "15.0 | 25.5 | 241.7 | 4.2 | -4.8 | -4.8 | 3.671", "16.2 | 24.8 | 269.7 | 4.2 | -5.3 | -5.3 | 3.696", "17.5 | 23.8 | 296.3 | 4.2 | -5.8 | -5.8 | 3.724"]}, "path_PBEsol_strain_percent_and_stress_GPa": "0.0 -0.01; 1.0 3.32; 2.5 7.88; 5.0 14.1; 7.5 18.9; 10.0 22.1; 12.5 23.7; 15.0 23.2; 17.5 20.8", "path_RPBE_strain_percent_and_stress_GPa": "0.0 0.0; 1.0 3.08; 2.5 7.32; 5.0 13.0; 7.5 17.2; 10.0 19.9; 12.5 21.5; 13.6 21.7; 15.0 21.4; 17.5 19.6", "at_the_highest_stress_r2SCAN": {"space_group": "P4/mmm (123)", "stresses_xx_yy_zz_yz_xz_xy_GPa_tension_positive": [0.02, 0.02, 25.6, 0.0, 0.0, 0.0], "bonds_in_the_cell_with_their_lengths_unstrained_and_here_ang": ["4 W–W: 3.17 to 3.64", "2 W–As: 3.16 to 3.61", "6 W–W: 3.16 to 3.61", "4 W–W: 3.15 to 3.58", "8 W–W: 2.73 to 2.80", "16 W–W: 2.74 to 2.81", "8 W–As: 2.74 to 2.81", "3 more sets", "12 W–W: 3.16 to 3.02", "4 W–As: 3.16 to 3.02", "8 W–W: 3.17 to 3.02"], "structure": {"cell_ang": [[0.0, 6.035, 0.0], [6.035, 0.0, 0.0], [0.0, 0.0, -7.217]], "atoms_ang": ["W 1.509 4.526 -5.396", "W 4.526 1.509 -5.396", "W 0.000 0.000 -3.609", "W 1.509 1.509 -1.821", "W 3.018 0.000 0.000", "W 0.000 3.018 0.000", "W 1.509 1.509 -5.396", "W 3.018 3.018 -3.609", "W 4.526 1.509 -1.821", "W 1.509 4.526 -1.821", "W 3.018 3.018 0.000", "W 4.526 4.526 -5.396", "W 0.000 3.018 -3.609", "W 3.018 0.000 -3.609", "W 4.526 4.526 -1.821", "As 0.000 0.000 0.000"]}}, "run_times": ["r²SCAN relaxation of the crystal, in VASP, 2 runs (1 atoms): 32 to 237 s each on 16 vCPUs (AMD EPYC).", "r²SCAN relaxations of the crystal with its guest, in VASP (16 atoms): 1,321 s on 32 vCPUs (AMD EPYC).", "r²SCAN relaxations along the path, in VASP, 3 runs (16 atoms): 1,138 to 1,526 s each on 32 vCPUs (AMD EPYC, Intel Xeon).", "r²SCAN relaxations along the path, in VASP, 2 runs (1 atoms): 268 to 558 s each on 16 vCPUs (AMD EPYC, Intel Xeon).", "r²SCAN phonons and stiffness of the unstrained crystal, in VASP (32 atoms): 3,227 s on 32 vCPUs (AMD EPYC).", "r²SCAN phonons and stiffness of the strained crystal, in VASP (32 atoms): 3,021 s on 32 vCPUs (AMD EPYC).", "r²SCAN single point at the peak, and a trial of moments, in VASP (16 atoms): 1,153 s on 32 vCPUs (AMD EPYC).", "PBEsol relaxation of the crystal, in VASP (16 atoms): 164 s on 32 vCPUs (AMD EPYC).", "PBEsol relaxations along the path, in VASP, 2 runs (16 atoms): 1,285 to 1,367 s each on 32 vCPUs (AMD EPYC, Intel Xeon).", "PBEsol relaxation of the crystal, in VASP (1 atoms): 34 s on 16 vCPUs (Intel Xeon).", "PBEsol relaxations along the path, in VASP (1 atoms): 265 s on 16 vCPUs (AMD EPYC).", "RPBE relaxation of the crystal, in VASP (16 atoms): 250 s on 32 vCPUs (Intel Xeon).", "RPBE relaxations along the path, in VASP, 2 runs (16 atoms): 786 to 1,259 s each on 32 vCPUs (AMD EPYC, Intel Xeon).", "RPBE relaxation of the crystal, in VASP (1 atoms): 74 s on 16 vCPUs (AMD EPYC).", "RPBE relaxations along the path, in VASP (1 atoms): 141 s on 16 vCPUs (Intel Xeon)."]}